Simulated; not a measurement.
{"formula": "KEuZnTe3", "space_group": "Cmcm", "property": "magnetic ground state among collinear orders", "method": {"name": "r²SCAN+rVV10", "program": "dft", "known_error": "On compounds whose moments are Eu's in our tests, it told rightly whether a magnet has a net moment or is an antiferromagnet in 40 of 65, gave a net moment to 25 of the 51 antiferromagnets, and gave moments to all 6 that have no magnetic order. Its competing phases and elements may have used any of our builds. Put on one zero, their energies agreed within 0.13 meV per atom in nine of ten, but about one magnetic run in fifty ended in another state."}, "notes": ["The moments are spins alone, and a site's is that within a sphere whose radius is about 0.4 of its atom's shortest bond.", "A label such as Te1 counts that element's sites, in the structure's order.", "The values with spin–orbit coupling rest on a further run, with no atom moved and the spins started along c. All the others leave it out.", "r²SCAN puts Eu's filled 4f levels too high, which narrows the gap of a compound of divalent Eu or closes it, and its volume can be 5% too small."], "caution": "Some of these results are doubtful; see the notes after them.", "values": {"magnetic_order": "antiferromagnetic", "kind_of_order_is_decided_in_this_method": true, "net_moment_μB_per_formula_unit": 0.0, "site_moments_μB": {"Eu": [6.58, -6.58], "Te1": [0.06, -0.06], "Te2": [0.11, -0.11]}, "with_spin_orbit": {"sizes_of_spin_moments_μB": {"Eu": 6.56}}, "without_it_on_the_same_k_points": {"sizes_of_spin_moments_μB": {"Eu": 6.58}}, "list_of_orders": [{"order": "the ground state's order (spins opposed in none of the Eu–Eu pairs at 4.39 Å, none at 5.99 Å and all at 7.95 Å)", "energy_meV_per_magnetic_atom": -4.4}, {"order": "parallel spins", "energy_meV_per_magnetic_atom": 0}, {"order": "spins opposed in none of the Eu–Eu pairs at 4.39 Å, half at 5.99 Å and none at 7.95 Å", "energy_meV_per_magnetic_atom": 1.1}, {"order": "spins opposed in none of the Eu–Eu pairs at 4.39 Å, half at 5.99 Å and all at 7.95 Å", "energy_meV_per_magnetic_atom": 1.3}, {"order": "spins opposed in none of the Eu–Eu pairs at 4.39 Å, all at 5.99 Å and none at 7.95 Å", "energy_meV_per_magnetic_atom": 5.2}]}, "structure": {"cell": {"a": 4.394, "b": 15.283, "c": 11.976}, "sites": [["K", "4c", 0, 0.2541, 0.25], ["Eu", "4a", 0, 0, 0], ["Zn", "4c", 0, 0.5404, 0.25], ["Te", "4c", 0, 0.9336, 0.25], ["Te", "8f", 0, 0.3624, 0.5679]], "relaxed_in": "r²SCAN+rVV10", "starting_structure": "a guess, made by putting other elements into a structure that a learned potential had relaxed, and scaling its cell"}, "ground_state": {"method": "r²SCAN+rVV10", "program": "dft", "energy_above_hull_meV_per_atom": 44}, "notes_on_the_results": {"notes": ["By their coarse meshes of k-points, the list's energies can be several meV off.", "Spins are parallel out to 7.43 Å, and opposed in all of the Eu–Eu pairs at 7.95 Å and in none at 8.79 Å. The spins form alternating (010) layers, 7.6 Å apart. The pairs that Te bridges at over 140° are Eu–Te–Eu at 5.99 Å (143°), all parallel.", "This is the lowest state found from ten collinear starts. The list's distances and energies, per Eu, are from rougher runs with fewer k-points, on the structure relaxed from parallel spins. With the full k-points, and relaxed only where that promised a gain, this state lies 4.2 meV per Eu below parallel spins. Relaxing this order promised next to no gain, so its structure is the one to which the parallel start relaxed. The list leaves out further states, from +6.0 up.", "r²SCAN+rVV10 can choose the wrong magnetic order in a metal."]}}